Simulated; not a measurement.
{"material": "P3₁21 BaZnO₂(0001) on Pmc2₁ ScAlN₂(100) [wurtzite (11-20)]", "family": "junctions of semiconductors and insulators", "design": {"substrate": "ScAlN2", "film": "BaZnO2", "fit": 1}, "method": "One abrupt interface between two stoichiometric slabs in vacuum, at 0 K, with the film strained to the substrate. Indices are on the axes of each space group's standard setting. Each crystal was relaxed beforehand in r²SCAN+rVV10 in VASP. The learned potential PET-MAD ranked its faces and endings, and with D3 chose the arrangement, and but for magnetic metals and some other magnets set the film's thinning and inner displacements and each slab's far face, which DFT holds as they are. r²SCAN+rVV10 in our DFT code (PAW, 480 eV, dipole correction) relaxed up to 6 Å on each side of the interface, and the same atoms of each slab alone, for up to three pairs of endings. The values are those of the pair with the highest work of separation less the cost of its two cuts, which is the potential's less what the bare slabs gain in DFT. Band edges are those of the unstrained bulk crystals in HSE06, plus any spin–orbit shift from r²SCAN in VASP, lined up by the atoms' potentials in each slab's middle, and followed to the interface along any field there.", "check_against_measurements": {"summary": "The valence offsets were compared with published measurements on 103 pairs, whatever face was measured, and the conduction offsets on 40, many of them derived from measured gaps. They were 0.91 and 0.93 eV off (root mean square). Half of the valence offsets were within 0.38 eV, but 19 missed by over 1 eV, and the worst by 3.9 eV. Sorted afterwards, those with a face that is said to be made neutral by a partly filled plane, or with a warning of a field, did no better than predicting no change, and those with a gap of over 6 eV were about 1.2 eV off. The work and the dipole are unchecked. About a fifth of the library was added after this comparison: most of its magnets, ordered alloys and semimetals, every crystal of over 24 atoms, and those with Pr, Nd or a noble gas.", "properties": {"valence offset": {"bar": "missed, with a mean error in a change of 0.92 eV, against a bar of 0.35 and 1.76 for predicting no change", "least_change_taken_as_resolved": "0.95 eV"}, "conduction offset": {"bar": "missed, with a mean error in a change of 0.70 eV, against a bar of 0.35 and 1.42 for predicting no change", "least_change_taken_as_resolved": "0.95 eV"}}}, "warnings": ["Under this face, ScAlN₂'s ordered cell has planes with unlike shares of Sc and Al, where a random alloy's are alike. So its bare levels and the values belong to this ordering and ending, and needn't be the alloy's.", "ScAlN₂ is a small ordered cell, which stands for a crystal whose mixed atoms are usually disordered. Its gap and band edges may differ from a random one's by a few tenths of an eV.", "Nothing tests how far the two crystals would react in time, or whether this interface could be grown. Other faces, endings or oxygen contents can give very different values."], "caution": "Some of these results are doubtful; see the notes after them.", "substrate": {"formula": "ScAlN2", "space_group": "Pmc2_1", "lattice_lengths_A": [3.322, 5.916, 4.934], "face": "(100)", "cells_in_the_ending": 1, "outer_planes_before_relaxing": "Sc₂N₂, Al₂N₂ at 1.7 Å", "on_the_relaxed_bare_face": "each element's outermost atom lies at a depth of 0.0 Å for Sc, 0.1 Å for N and 1.7 Å for Al", "hse06_gap_eV": 4.21, "r2scan_rvv10_gap_without_spin_orbit_coupling_eV": 3.37, "spin_orbit_coupling_included": false, "bare_ionisation_energy_eV": 3.92, "bare_electron_affinity_eV": -0.29}, "film": {"formula": "BaZnO2", "space_group": "P3_121", "lattice_lengths_A": [5.863, 5.863, 6.701], "face": "(0001)", "cells_in_the_ending": 2, "outer_planes_before_relaxing": "O, Zn₂ at 0.8 Å, Ba₂O₂ at 1.8 Å, O₂ at 2.2 Å", "on_the_relaxed_bare_face": "each element's outermost atom lies at a depth of 0.0 Å for O, 0.3 Å for Ba and 0.7 Å for Zn", "note": "The lattice lengths are the unstrained crystal's, and the bare levels the strained film's.", "hse06_gap_eV": 3.98, "r2scan_rvv10_gap_without_spin_orbit_coupling_eV": 2.82, "spin_orbit_coupling_included": true, "bare_ionisation_energy_eV": 5.08, "bare_electron_affinity_eV": 1.1}, "fit": "2 cells of BaZnO₂(0001) on 2 of ScAlN₂(100), with [11-20] along [010], in 58.4 Å² and 168 atoms; the film is strained by +0.9% and −2.8% in the plane and +1.1% along its normal", "values": {"valence_offset_eV": -1.3, "conduction_offset_eV": -1.53, "work_of_separation_J_per_m2": 2.29, "shortest_distance_across_A": 1.9, "interface_dipole_eV": -0.15, "alignment": "staggered (type II), with the lower conduction edge in BaZnO₂ and the higher valence edge in ScAlN₂"}, "standard_errors": {"work_of_separation_J_per_m2": 0.01, "valence_offset_eV": 0.19, "conduction_offset_eV": 0.19, "interface_dipole_eV": 1.26, "shortest_distance_across_A": 0.07}, "definitions": {"valence_offset_eV": "The film's valence edge less the substrate's.", "conduction_offset_eV": "The film's conduction edge less the substrate's.", "work_of_separation_J_per_m2": "The energy to part the interface into two relaxed slabs, with the film still strained.", "shortest_distance_across_A": "The shortest distance between an atom of the substrate and one of the film.", "interface_dipole_eV": "How far joining raises the film's levels against the substrate's, from where a common vacuum level puts them.", "standard_errors": "Rough allowances for tied endings, a field in a slab, charge in r²SCAN's bands or a semimetal's gap on the k-mesh. They aren't statistical, and leave out the method's own error."}, "search": ["the learned potential PET-MAD, with D3's dispersion, relaxed 96 placings of 6 pairs of endings, and has a work of separation of 2.40 J/m² for this one", "ScAlN₂ ends, before relaxing and in one cell of its face, in Sc₂N₂, Al₂N₂ at 1.7 Å", "BaZnO₂(0001) is made neutral by a partly filled outer plane, and ends, before relaxing and in 2 cells of its face, in O, Zn₂ at 0.8 Å, Ba₂O₂ at 1.8 Å, O₂ at 2.2 Å", "ScAlN₂'s indices are on its ordered cell's axes, and its (100) is the (11-20) face of its parent wurtzite", "BaZnO₂ is chiral, and the search may have laid it in either hand"], "other_endings": ["in the same DFT with ScAlN₂ ending in Al₂N₂, Sc₂N₂ at 1.7 Å, which ranks 0.02 J/m² behind: valence offset −0.92 eV, conduction offset −1.15 eV, dipole −2.68 eV and work of separation 2.27 J/m², with a bare ionisation energy of 6.84 eV for ScAlN₂ and O–Al nearest across (its joined cell's furthest atom, of Zn, moved 2.16 Å; less sure, for a rearranged joined cell, a rearranged bare slab and the start of a reaction or of mixing)", "in the same DFT with BaZnO₂ ending in Ba₂O, O₂ at 0.6 Å, Zn₂ at 1.4 Å, Ba₂O₂ at 2.4 Å, which ranks 0.73 J/m² behind: valence offset −2.25 eV, conduction offset −2.48 eV, dipole −1.78 eV and work of separation 1.56 J/m², with a bare ionisation energy of 4.39 eV for BaZnO₂ and Zn–N nearest across (its joined cell's furthest atom, of Ba, moved 1.43 Å; less sure, for a rearranged joined cell, a rearranged bare slab and the start of a reaction or of mixing)", "another pair of endings ties with the first, in this ranking or in the potential's alone, so its values could have come first"], "bonding": "shortest distance across 1.90 Å (Zn–N, the film's atom first); contacts within 1.17 times their covalent radii and 0.7 Å of both atoms' shortest: Zn–N 3.4 per nm² at 1.90–1.92 Å, O–Sc 6.9 per nm² at 2.06–2.13 Å, Ba–N 3.4 per nm² at 2.66–2.79 Å", "structure": {"cell_A": [[0.0, 5.916, 0.0], [-9.868, 0.0, 0.0], [0.0, 0.0, 53.76]], "symbols": "Al Al N N Sc Sc N N Al Al N N Sc Sc N N Al Al N N Sc Sc N N Al Al N N Sc Sc N N Al Al N N Sc Sc N N Al Al N N Sc Sc N N Al Al N N Sc Sc N N Al Al N N Sc Sc N N Al Al N N Sc Sc N N Al Al N N Sc Sc N N Al Al N N Sc Sc N N Al Al N N Sc Sc N N O Ba Ba O O Zn Zn O O Ba Ba O O Zn Zn O O Ba Ba O O Zn Zn O O Ba Ba O O Zn Zn O O Ba Ba O O Zn Zn O O Ba Ba O O Zn Zn O O Ba Ba O O Zn Zn O O Ba Ba O O Zn Zn O O Ba Ba O O Zn Zn O", "substrate_atoms": 96, "positions_from_the_learned_potential_A": [[-2.3, 3.69, 7.64], [-4.77, 2.23, 7.64], [-0.55, 3.84, 7.33], [-3.02, 2.08, 7.33], [-0.01, 4.91, 8.95], [-2.48, 1.0, 8.95], [-2.8, 4.82, 9.04], [-0.34, 1.1, 9.04], [-2.38, 3.89, 10.69], [-4.85, 2.03, 10.69], [-0.5, 3.8, 10.64], [-2.96, 2.11, 10.64], [-0.0, 4.88, 12.32], [-2.47, 1.04, 12.32], [-2.77, 4.83, 12.32], [-0.31, 1.09, 12.32], [-2.38, 3.9, 13.98], [-4.84, 2.01, 13.98], [-0.5, 3.78, 13.98], [-2.96, 2.13, 13.98], [-0.0, 4.88, 15.64], [-2.47, 1.04, 15.64], [-2.77, 4.83, 15.64], [-0.31, 1.09, 15.64], [-2.38, 3.9, 17.3], [-4.84, 2.01, 17.3], [-0.5, 3.78, 17.3], [-2.96, 2.13, 17.3], [-0.0, 4.88, 18.96], [-2.47, 1.04, 18.96], [-2.77, 4.83, 18.96], [-0.31, 1.09, 18.96], [-2.38, 3.9, 20.62], [-4.84, 2.01, 20.62], [-0.5, 3.78, 20.62], [-2.96, 2.13, 20.62], [-0.02, 4.88, 22.3], [-2.48, 1.04, 22.29], [-2.76, 4.83, 22.27], [-0.32, 1.08, 22.27], [-2.41, 3.93, 23.97], [-4.85, 1.98, 23.89], [-0.52, 3.79, 24.0], [-2.97, 2.13, 23.98], [-9.86, 4.85, 25.67], [-2.38, 1.01, 25.62], [-2.87, 4.92, 25.52], [-0.26, 1.03, 25.52], [-7.23, 3.69, 7.64], [-9.7, 2.23, 7.64], [-5.48, 3.84, 7.33], [-7.95, 2.08, 7.33], [-4.95, 4.91, 8.95], [-7.41, 1.0, 8.95], [-7.74, 4.82, 9.04], [-5.27, 1.1, 9.04], [-7.31, 3.89, 10.69], [-9.78, 2.03, 10.69], [-5.43, 3.8, 10.64], [-7.9, 2.11, 10.64], [-4.94, 4.88, 12.32], [-7.4, 1.04, 12.32], [-7.71, 4.83, 12.32], [-5.24, 1.09, 12.32], [-7.31, 3.9, 13.98], [-9.78, 2.01, 13.98], [-5.43, 3.78, 13.98], [-7.9, 2.13, 13.98], [-4.94, 4.88, 15.64], [-7.4, 1.04, 15.64], [-7.71, 4.83, 15.64], [-5.24, 1.09, 15.64], [-7.31, 3.9, 17.3], [-9.78, 2.01, 17.3], [-5.43, 3.78, 17.3], [-7.9, 2.13, 17.3], [-4.94, 4.88, 18.96], [-7.4, 1.04, 18.96], [-7.71, 4.83, 18.96], [-5.24, 1.09, 18.96], [-7.31, 3.9, 20.62], [-9.78, 2.01, 20.62], [-5.43, 3.78, 20.62], [-7.9, 2.13, 20.62], [-4.93, 4.87, 22.29], [-7.4, 1.03, 22.29], [-7.73, 4.84, 22.25], [-5.23, 1.07, 22.24], [-7.35, 3.93, 23.91], [-9.78, 2.02, 23.89], [-5.46, 3.75, 23.94], [-7.91, 2.15, 23.95], [-5.06, 4.77, 25.63], [-7.42, 1.05, 25.62], [-7.75, 4.94, 25.48], [-5.32, 0.94, 25.4], [-5.49, 1.89, 46.43], [-7.75, 3.11, 46.25], [-3.14, 0.86, 46.43], [-4.03, 4.87, 45.34], [-0.11, 2.03, 45.88], [-9.68, 0.5, 44.92], [-4.83, 3.2, 45.17], [-8.4, 5.1, 44.63], [-3.54, 2.05, 44.22], [-5.89, 0.36, 44.13], [-1.35, 3.47, 44.01], [-6.43, 3.04, 43.88], [-1.21, 0.11, 43.62], [-7.87, 3.95, 43.01], [-2.81, 0.85, 42.87], [-9.31, 3.13, 42.09], [-4.28, 0.05, 41.96], [-9.45, 0.51, 41.66], [-4.63, 3.37, 41.84], [-7.16, 5.21, 41.59], [-2.28, 2.28, 41.5], [-5.79, 0.24, 40.67], [-0.86, 3.2, 40.67], [-0.76, 4.91, 39.81], [-5.69, 1.95, 39.81], [-7.83, 3.54, 39.52], [-2.89, 0.59, 39.52], [-4.98, 4.92, 39.27], [-0.05, 1.97, 39.27], [-9.87, 0.27, 38.41], [-4.93, 3.22, 38.41], [-8.46, 5.26, 37.53], [-3.52, 2.3, 37.53], [-6.14, 0.49, 37.29], [-1.2, 3.44, 37.29], [-6.39, 3.09, 37.03], [-1.46, 0.14, 37.03], [-7.85, 3.93, 36.14], [-2.91, 0.97, 36.14], [-9.32, 3.06, 35.31], [-4.38, 0.1, 35.31], [-9.55, 0.46, 35.02], [-4.62, 3.42, 35.02], [-7.22, 5.21, 34.73], [-2.28, 2.25, 34.73], [-5.79, 0.24, 33.89], [-0.86, 3.2, 33.89], [-0.76, 4.91, 33.03], [-5.69, 1.95, 33.03], [-7.83, 3.54, 32.74], [-2.89, 0.59, 32.74], [-4.98, 4.92, 32.49], [-0.05, 1.97, 32.49], [-0.16, 0.3, 31.51], [-4.9, 3.29, 31.47], [-8.64, 5.23, 30.72], [-3.25, 2.72, 30.73], [-6.39, 0.45, 30.94], [-0.79, 3.44, 30.52], [-6.51, 3.15, 30.32], [-1.8, 0.09, 30.27], [-6.26, 2.31, 28.62], [-3.15, 1.26, 29.46], [-7.85, 1.64, 27.62], [-5.0, 0.75, 28.79], [-7.71, 4.81, 28.28], [-2.89, 4.39, 28.13], [-5.3, 3.6, 27.37], [-2.71, 1.7, 27.53], [-4.62, 1.74, 26.97], [-9.69, 2.17, 26.99], [-0.21, 3.93, 27.55]], "relaxed_positions_A": [[-2.3, 3.69, 7.64], [-4.77, 2.23, 7.64], [-0.55, 3.84, 7.33], [-3.02, 2.08, 7.33], [-0.01, 4.91, 8.95], [-2.48, 1.0, 8.95], [-2.8, 4.82, 9.04], [-0.34, 1.1, 9.04], [-2.38, 3.89, 10.69], [-4.85, 2.03, 10.69], [-0.5, 3.8, 10.64], [-2.96, 2.11, 10.64], [-0.0, 4.88, 12.32], [-2.47, 1.04, 12.32], [-2.77, 4.83, 12.32], [-0.31, 1.09, 12.32], [-2.38, 3.9, 13.98], [-4.84, 2.01, 13.98], [-0.5, 3.78, 13.98], [-2.96, 2.13, 13.98], [-0.0, 4.88, 15.64], [-2.47, 1.04, 15.64], [-2.77, 4.83, 15.64], [-0.31, 1.09, 15.64], [-2.38, 3.9, 17.3], [-4.84, 2.01, 17.3], [-0.5, 3.78, 17.3], [-2.96, 2.13, 17.3], [-0.0, 4.88, 18.96], [-2.47, 1.04, 18.96], [-2.77, 4.83, 18.96], [-0.31, 1.09, 18.96], [-2.38, 3.9, 20.62], [-4.84, 2.01, 20.62], [-0.5, 3.78, 20.62], [-2.96, 2.13, 20.62], [-0.03, 4.88, 22.3], [-2.49, 1.04, 22.29], [-2.78, 4.83, 22.27], [-0.33, 1.08, 22.27], [-2.41, 3.93, 23.96], [-4.85, 1.98, 23.89], [-0.52, 3.79, 24.0], [-2.97, 2.13, 23.98], [-9.86, 4.84, 25.67], [-2.38, 1.01, 25.62], [-2.87, 4.92, 25.52], [-0.26, 1.02, 25.52], [-7.23, 3.69, 7.64], [-9.7, 2.23, 7.64], [-5.48, 3.84, 7.33], [-7.95, 2.08, 7.33], [-4.95, 4.91, 8.95], [-7.41, 1.0, 8.95], [-7.74, 4.82, 9.04], [-5.27, 1.1, 9.04], [-7.31, 3.89, 10.69], [-9.78, 2.03, 10.69], [-5.43, 3.8, 10.64], [-7.9, 2.11, 10.64], [-4.94, 4.88, 12.32], [-7.4, 1.04, 12.32], [-7.71, 4.83, 12.32], [-5.24, 1.09, 12.32], [-7.31, 3.9, 13.98], [-9.78, 2.01, 13.98], [-5.43, 3.78, 13.98], [-7.9, 2.13, 13.98], [-4.94, 4.88, 15.64], [-7.4, 1.04, 15.64], [-7.71, 4.83, 15.64], [-5.24, 1.09, 15.64], [-7.31, 3.9, 17.3], [-9.78, 2.01, 17.3], [-5.43, 3.78, 17.3], [-7.9, 2.13, 17.3], [-4.94, 4.88, 18.96], [-7.4, 1.04, 18.96], [-7.71, 4.83, 18.96], [-5.24, 1.09, 18.96], [-7.31, 3.9, 20.62], [-9.78, 2.01, 20.62], [-5.43, 3.78, 20.62], [-7.9, 2.13, 20.62], [-4.93, 4.87, 22.29], [-7.41, 1.04, 22.29], [-7.74, 4.84, 22.25], [-5.24, 1.07, 22.25], [-7.35, 3.93, 23.91], [-9.78, 2.02, 23.89], [-5.46, 3.75, 23.94], [-7.91, 2.15, 23.94], [-5.06, 4.77, 25.63], [-7.43, 1.06, 25.62], [-7.76, 4.94, 25.49], [-5.34, 0.94, 25.4], [-5.49, 1.9, 46.43], [-7.74, 3.12, 46.26], [-3.14, 0.87, 46.44], [-4.03, 4.88, 45.35], [-0.11, 2.03, 45.89], [-9.68, 0.51, 44.93], [-4.82, 3.21, 45.18], [-8.4, 5.11, 44.64], [-3.53, 2.06, 44.23], [-5.89, 0.37, 44.14], [-1.35, 3.48, 44.02], [-6.43, 3.05, 43.89], [-1.21, 0.12, 43.63], [-7.86, 3.96, 43.02], [-2.8, 0.86, 42.87], [-9.31, 3.14, 42.1], [-4.27, 0.06, 41.97], [-9.44, 0.52, 41.67], [-4.63, 3.38, 41.85], [-7.16, 5.22, 41.6], [-2.28, 2.29, 41.51], [-5.79, 0.25, 40.68], [-0.85, 3.21, 40.68], [-0.76, 4.92, 39.82], [-5.69, 1.96, 39.82], [-7.82, 3.55, 39.53], [-2.89, 0.6, 39.53], [-4.98, 4.93, 39.28], [-0.04, 1.98, 39.28], [-9.86, 0.27, 38.42], [-4.93, 3.23, 38.42], [-8.45, 5.27, 37.53], [-3.52, 2.31, 37.53], [-6.13, 0.5, 37.3], [-1.2, 3.45, 37.3], [-6.39, 3.1, 37.04], [-1.45, 0.14, 37.04], [-7.84, 3.94, 36.15], [-2.91, 0.98, 36.15], [-9.31, 3.07, 35.32], [-4.38, 0.11, 35.32], [-9.55, 0.47, 35.03], [-4.62, 3.43, 35.03], [-7.22, 5.22, 34.74], [-2.28, 2.26, 34.74], [-5.79, 0.25, 33.9], [-0.85, 3.21, 33.9], [-0.76, 4.92, 33.04], [-5.69, 1.96, 33.04], [-7.82, 3.55, 32.75], [-2.89, 0.6, 32.75], [-4.98, 4.93, 32.5], [-0.04, 1.98, 32.5], [-0.15, 0.32, 31.51], [-4.89, 3.3, 31.47], [-8.63, 5.23, 30.76], [-3.24, 2.7, 30.75], [-6.38, 0.46, 30.94], [-0.79, 3.45, 30.51], [-6.51, 3.14, 30.34], [-1.81, 0.08, 30.29], [-6.27, 2.33, 28.62], [-3.15, 1.26, 29.46], [-7.85, 1.63, 27.63], [-5.01, 0.76, 28.8], [-7.71, 4.83, 28.28], [-2.89, 4.39, 28.12], [-5.3, 3.6, 27.38], [-2.7, 1.69, 27.54], [-4.62, 1.71, 26.98], [-9.72, 2.15, 27.01], [-0.2, 3.92, 27.56]], "largest_force_eV_per_A": 0.068}, "notes_on_the_results": {"warnings": ["BaZnO₂'s bare levels, and so the dipole, are those of its partly filled plane, and may be far from a real surface's. So may the line-up, where the crystals hardly bond.", "The joined cell has rearranged, moving an atom of O in BaZnO₂ by 2.6 Å, and another search could end elsewhere.", "Alone, the slab of BaZnO₂ has rearranged, moving an atom of Zn by 3.1 Å. Its bare levels are that slab's, and the work is measured against it."]}, "run_times": ["structure search with the learned potential PET-MAD and D3 (168 atoms): 608 s on 16 vCPUs (AMD EPYC).", "r²SCAN+rVV10 potentials and edges of a bulk crystal in our DFT code, 2 runs (8 to 12 atoms): 4 to 10 s each on 16 vCPUs (AMD EPYC, Intel Xeon).", "HSE06 band edges of a bulk crystal in our DFT code, 2 runs (8 to 12 atoms): 5 to 13 s each on 16 vCPUs (AMD EPYC).", "r²SCAN+rVV10 relaxation of a slab in our DFT code, 7 runs (72 to 168 atoms): 54 to 1,141 s each on 16 vCPUs (Intel Xeon).", "r²SCAN+rVV10 single point of a slab in our DFT code, 7 runs (72 to 168 atoms): 39 to 203 s each on 16 vCPUs (Intel Xeon)."]}